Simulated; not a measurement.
{"material": "Fm-3m YSb(100) on P6₃mc AlN(10-10)", "family": "metals on semiconductors and insulators", "design": {"substrate": "AlN", "film": "YSb", "fit": 1}, "method": "One abrupt interface between two stoichiometric slabs in vacuum, at 0 K, with the film strained to the substrate. Indices are on the axes of each space group's standard setting. Each crystal was relaxed beforehand in r²SCAN+rVV10 in VASP. The learned potential PET-MAD ranked its faces and endings, and with D3 chose the arrangement, and but for magnetic metals and some other magnets set the film's thinning and inner displacements and each slab's far face, which DFT holds as they are. r²SCAN+rVV10 in our DFT code (PAW, 480 eV, dipole correction) relaxed up to 6 Å on each side of the interface, and the same atoms of each slab alone, for up to three pairs of endings. The values are those of the pair with the highest work of separation less the cost of its two cuts, which is the potential's less what the bare slabs gain in DFT. Band edges are those of the unstrained bulk crystals in HSE06, plus any spin–orbit shift from r²SCAN in VASP, lined up by the atoms' potentials in each slab's middle, and followed to the interface along any field there.", "check_against_measurements": {"summary": "The barriers were compared with published measurements on 249 pairs, whatever face was measured and with a pair's two barriers related by its measured gap, and were 0.45 eV off for electrons and 0.53 for holes (root mean square), with the largest misses on wide gaps. Their differences between two substrates under one metal beat predicting none, though for electrons only narrowly without the gaps of over 5 eV, but those between two metals on one substrate didn't: they were 0.44 eV off against 0.38, though 70% of those measured at 0.2 eV or more had the right sign. The works were compared with those of 62 pairs, mostly from liquid drops on ceramics or glass and then raised by 28% (the median by which the solid metals' calculated surface energies exceed their liquids' measured surface tensions), and were 0.76 J/m² too high on average, most of all on nitrides, SiC and diamond, and their differences were worse than predicting none (1.04 against 0.54 J/m²). The dipole is unchecked. Where two metals' barriers were calculated to differ by 0.65 eV or more, the measured difference was typically a third of that, so a ranking of metals is the calculation's, and may not hold in real contacts. The 25 electron barriers that were calculated at 0.6 eV or less, with 1.5 eV or more for holes, were 0.5 eV too low on average. About a fifth of the library was added after this comparison: most of its magnets, ordered alloys and semimetals, every crystal of over 24 atoms, and those with Pr, Nd or a noble gas. Eleven electron barriers with those metals, seven of them Cr's, were then 0.77 eV off, or 0.43 without Cr on BN, which was 2.2 eV too low. Three more were stopped unfinished.", "properties": {"electron barrier": {"bar": "missed, with an error in a change of substrate of 0.63 eV, against a bar of 0.40 and 1.31 for predicting no change", "least_change_taken_as_resolved": "0.65 eV"}, "hole barrier": {"bar": "missed, with an error in a change of substrate of 0.80 eV, against a bar of 0.40 and 1.71 for predicting no change", "least_change_taken_as_resolved": "0.8 eV"}}, "failed": {"a barrier's change between two metals on one substrate": "an error of 0.44 eV, against a bar of 0.40 and 0.38 for predicting no change", "work of separation": "an error in a change of 1.04 J/m², against a bar of 0.45 and 0.54 for predicting no change"}}, "known_limit": "Against measurements of liquid metals on crystals with a gap, this method's works of separation did worse than predicting no change. They are those of ideal, clean faces, and can be many times the measured ones, above all on diamond, SiC and nitrides.", "warnings": ["Nothing tests how far the two crystals would react in time, or whether this interface could be grown. Other faces, endings or oxygen contents can give very different values."], "caution": "Some of these results are doubtful; see the notes after them.", "substrate": {"formula": "AlN", "space_group": "P6_3mc", "lattice_lengths_A": [3.102, 3.102, 4.972], "face": "(10-10)", "cells_in_the_ending": 1, "outer_planes_before_relaxing": "AlN, AlN at 0.9 Å, AlN at 2.7 Å", "on_the_relaxed_bare_face": "each element's outermost atom lies at a depth of 0.0 Å for N and 0.2 Å for Al", "hse06_gap_eV": 5.64, "r2scan_rvv10_gap_without_spin_orbit_coupling_eV": 4.88, "spin_orbit_coupling_included": false, "bare_ionisation_energy_eV": 6.85, "bare_electron_affinity_eV": 1.21}, "film": {"formula": "YSb", "space_group": "Fm-3m", "lattice_lengths_A": [6.192, 6.192, 6.192], "face": "(100)", "cells_in_the_ending": 1, "outer_planes_before_relaxing": "YSb, YSb at 3.1 Å", "on_the_relaxed_bare_face": "each element's outermost atom lies at a depth of 0.0 Å for Sb and 0.3 Å for Y", "note": "The lattice lengths are the unstrained crystal's, and the bare levels the strained film's.", "bare_work_function_eV": 4.1}, "fit": "5 cells of YSb(100) on 6 of AlN(10-10), with [001] along [1-210], in 92.5 Å² and 208 atoms; the film is strained by +0.2% and −3.6% in the plane and +0.6% along its normal", "values": {"electron_barrier_eV": 2.9, "hole_barrier_eV": 2.74, "work_of_separation_J_per_m2": 1.07, "shortest_distance_across_A": 2.23, "interface_dipole_eV": -0.01}, "standard_errors": {}, "definitions": {"electron_barrier_eV": "The substrate's conduction edge less the Fermi level.", "hole_barrier_eV": "The Fermi level less the substrate's valence edge.", "work_of_separation_J_per_m2": "The energy to part the interface into two relaxed slabs, with the film still strained.", "shortest_distance_across_A": "The shortest distance between an atom of the substrate and one of the film.", "interface_dipole_eV": "How far joining raises the film's levels against the substrate's, from where a common vacuum level puts them."}, "search": ["the learned potential PET-MAD, with D3's dispersion, relaxed 32 placings, and has a work of separation of 1.13 J/m² for this one", "AlN ends, before relaxing and in one cell of its face, in AlN, AlN at 0.9 Å, AlN at 2.7 Å", "YSb ends, before relaxing and in one cell of its face, in YSb, YSb at 3.1 Å"], "other_endings": [], "bonding": "shortest distance across 2.23 Å (Sb–N, the film's atom first); contacts within 1.17 times their covalent radii and 0.7 Å of both atoms' shortest: Sb–N 1.1 per nm² at 2.23 Å, Y–N 3.2 per nm² at 2.35–2.51 Å, Sb–Al 3.2 per nm² at 2.72–2.85 Å, Y–Al 3.2 per nm² at 3.01–3.09 Å", "structure": {"cell_A": [[-6.203, 0.0, 0.0], [-3.102, -14.915, 0.0], [0.0, 0.0, 43.2]], "symbols": "Al N Al N Al N Al N Al N Al N Al N Al N Al N Al N Al N Al N Al N Al N Al N Al N Al N Al N Al N Al N Al N Al N Al N Al N Al N Al N Al N Al N Al N Al N Al N Al N Al N Al N Al N Al N Al N Al N Al N Al N Al N Al N Al N Al N Al N Al N Al N Al N Al N Al N Al N Al N Al N Al N Al N Al N Al N Al N Al N Al N Al N Al N Al N Al N Al N Al N Al N Al N Al N Al N Al N Al N Al N Al N Al N Al N Al N Al N Al N Al N Al N Al N Al N Al N Y Sb Y Sb Y Sb Y Sb Y Sb Y Sb Y Sb Y Sb Y Sb Y Sb Y Sb Y Sb Y Sb Y Sb Y Sb Y Sb Y Sb Y Sb Y Sb Y Sb", "substrate_atoms": 168, "positions_from_the_learned_potential_A": [[-3.1, -5.11, 7.29], [-3.1, -6.86, 7.09], [-4.65, -7.44, 7.86], [-4.65, -9.34, 7.92], [-4.65, -4.99, 9.77], [-4.65, -6.88, 9.73], [-6.2, -7.45, 10.62], [-6.2, -9.36, 10.62], [-3.1, -4.98, 12.41], [-3.1, -6.88, 12.41], [-4.65, -7.47, 13.31], [-4.65, -9.36, 13.31], [-4.65, -4.98, 15.1], [-4.65, -6.88, 15.1], [-6.2, -7.47, 16.0], [-6.2, -9.36, 16.0], [-3.1, -4.98, 17.79], [-3.1, -6.88, 17.79], [-4.65, -7.47, 18.68], [-4.65, -9.36, 18.68], [-4.65, -4.97, 20.47], [-4.65, -6.87, 20.5], [-6.23, -7.48, 21.31], [-6.22, -9.37, 21.36], [-3.05, -4.97, 23.16], [-3.04, -6.86, 23.15], [-4.65, -7.54, 23.65], [-4.65, -9.28, 23.9], [-3.1, -0.13, 7.29], [-3.1, -1.88, 7.09], [-4.65, -2.47, 7.86], [-4.65, -4.37, 7.92], [-4.65, -0.02, 9.77], [-4.65, -1.91, 9.73], [-6.2, -2.48, 10.62], [-6.2, -4.39, 10.62], [-3.1, -0.01, 12.41], [-3.1, -1.91, 12.41], [-4.65, -2.49, 13.31], [-4.65, -4.39, 13.31], [-4.65, -0.01, 15.1], [-4.65, -1.91, 15.1], [-6.2, -2.49, 16.0], [-6.2, -4.39, 16.0], [-3.1, -0.01, 17.79], [-3.1, -1.91, 17.79], [-4.65, -2.49, 18.68], [-4.65, -4.39, 18.68], [-7.75, -14.91, 20.49], [-4.65, -1.91, 20.49], [-6.22, -2.49, 21.33], [-6.22, -4.39, 21.38], [-6.16, -14.9, 23.21], [-3.05, -1.9, 23.16], [-4.65, -2.53, 23.81], [-4.65, -4.38, 23.89], [-6.21, -5.11, 7.29], [-6.2, -6.86, 7.09], [-1.55, -7.44, 7.86], [-7.76, -9.34, 7.92], [-1.55, -4.99, 9.77], [-1.55, -6.88, 9.73], [-3.1, -7.45, 10.62], [-3.1, -9.36, 10.62], [-6.2, -4.98, 12.41], [-6.2, -6.88, 12.41], [-7.75, -7.47, 13.31], [-7.75, -9.36, 13.31], [-1.55, -4.98, 15.1], [-1.55, -6.88, 15.1], [-3.1, -7.47, 16.0], [-3.1, -9.36, 16.0], [-6.2, -4.98, 17.79], [-6.2, -6.88, 17.79], [-7.75, -7.47, 18.68], [-7.75, -9.36, 18.68], [-1.55, -4.97, 20.45], [-1.55, -6.86, 20.46], [-3.07, -7.48, 21.31], [-3.08, -9.37, 21.36], [-6.25, -4.97, 23.16], [-6.27, -6.85, 23.15], [-7.75, -7.58, 24.05], [-7.75, -9.44, 24.1], [-6.21, -0.13, 7.29], [-6.2, -1.88, 7.09], [-1.55, -2.47, 7.86], [-1.55, -4.37, 7.92], [-1.55, -0.02, 9.77], [-1.55, -1.91, 9.73], [-3.1, -2.48, 10.62], [-3.1, -4.39, 10.62], [-6.2, -0.01, 12.41], [-6.2, -1.91, 12.41], [-1.55, -2.49, 13.31], [-1.55, -4.39, 13.31], [-1.55, -0.01, 15.1], [-1.55, -1.91, 15.1], [-3.1, -2.49, 16.0], [-3.1, -4.39, 16.0], [-6.2, -0.01, 17.79], [-6.2, -1.91, 17.79], [-1.55, -2.49, 18.68], [-1.55, -4.39, 18.68], [-4.65, -14.91, 20.46], [-1.55, -1.9, 20.47], [-3.08, -2.49, 21.33], [-3.09, -4.39, 21.38], [-3.14, -14.9, 23.21], [-6.25, -1.9, 23.16], [-1.55, -2.51, 24.03], [-1.55, -4.38, 24.14], [-3.1, -10.08, 7.29], [-3.1, -11.83, 7.09], [-4.65, -12.41, 7.86], [-4.65, -14.31, 7.92], [-4.65, -9.97, 9.77], [-4.65, -11.85, 9.73], [-6.2, -12.43, 10.62], [-6.2, -14.33, 10.62], [-3.1, -9.95, 12.41], [-3.1, -11.85, 12.41], [-4.65, -12.44, 13.31], [-4.65, -14.34, 13.31], [-4.65, -9.95, 15.1], [-4.65, -11.85, 15.1], [-6.2, -12.44, 16.0], [-6.2, -14.34, 16.0], [-3.1, -9.95, 17.79], [-3.1, -11.85, 17.79], [-4.65, -12.44, 18.68], [-4.65, -14.34, 18.68], [-4.65, -9.95, 20.47], [-4.65, -11.84, 20.49], [-6.21, -12.46, 21.34], [-6.18, -14.34, 21.38], [-3.08, -9.95, 23.17], [-3.05, -11.85, 23.17], [-4.65, -12.38, 23.9], [-4.65, -14.19, 24.15], [-6.21, -10.08, 7.29], [-6.2, -11.83, 7.09], [-7.75, -12.41, 7.86], [-7.76, -14.31, 7.92], [-7.76, -9.97, 9.77], [-7.76, -11.85, 9.73], [-3.1, -12.43, 10.62], [-3.1, -14.33, 10.62], [-6.2, -9.95, 12.41], [-6.2, -11.85, 12.41], [-7.75, -12.44, 13.31], [-7.75, -14.34, 13.31], [-7.75, -9.95, 15.1], [-7.75, -11.85, 15.1], [-3.1, -12.44, 16.0], [-3.1, -14.34, 16.0], [-6.2, -9.95, 17.79], [-6.2, -11.85, 17.79], [-7.75, -12.44, 18.68], [-7.75, -14.34, 18.68], [-7.75, -9.97, 20.45], [-7.75, -11.86, 20.47], [-3.09, -12.46, 21.34], [-3.12, -14.34, 21.38], [-6.22, -9.96, 23.17], [-6.25, -11.85, 23.17], [-7.75, -12.66, 23.97], [-7.75, -14.48, 23.96], [-7.75, -13.52, 35.83], [-4.65, -13.52, 36.11], [-4.65, -13.52, 32.92], [-7.75, -13.52, 32.83], [-7.74, -13.45, 29.79], [-4.64, -13.57, 29.8], [-4.64, -13.68, 26.62], [-7.74, -13.24, 26.76], [-1.55, -1.58, 35.83], [-4.65, -1.58, 36.11], [-4.65, -1.59, 32.92], [-1.55, -1.58, 32.83], [-1.54, -1.61, 29.75], [-4.64, -1.57, 29.81], [-4.64, -1.32, 26.84], [-1.54, -1.65, 26.68], [-7.75, -7.55, 35.83], [-4.65, -7.55, 36.11], [-4.65, -7.55, 32.92], [-7.75, -7.55, 32.83], [-7.75, -7.55, 29.81], [-4.64, -7.55, 29.83], [-4.65, -7.7, 26.9], [-1.55, -7.41, 26.76], [-4.65, -4.57, 35.83], [-1.55, -4.57, 36.11], [-1.55, -4.57, 32.92], [-4.65, -4.57, 32.83], [-4.64, -4.56, 29.83], [-1.54, -4.57, 29.74], [-1.54, -4.54, 26.45], [-4.64, -4.45, 26.14], [-4.65, -10.53, 35.83], [-7.75, -10.53, 36.11], [-7.75, -10.54, 32.92], [-4.65, -10.53, 32.83], [-4.64, -10.6, 29.74], [-7.74, -10.49, 29.75], [-7.75, -10.29, 26.31], [-4.64, -10.69, 26.62]], "relaxed_positions_A": [[-3.1, -5.11, 7.29], [-3.1, -6.86, 7.09], [-4.65, -7.44, 7.86], [-4.65, -9.34, 7.92], [-4.65, -4.99, 9.77], [-4.65, -6.88, 9.73], [-6.2, -7.45, 10.62], [-6.2, -9.36, 10.62], [-3.1, -4.98, 12.41], [-3.1, -6.88, 12.41], [-4.65, -7.47, 13.31], [-4.65, -9.36, 13.31], [-4.65, -4.98, 15.1], [-4.65, -6.88, 15.1], [-6.2, -7.47, 16.0], [-6.2, -9.36, 16.0], [-3.1, -4.98, 17.79], [-3.1, -6.88, 17.79], [-4.65, -7.47, 18.68], [-4.65, -9.36, 18.68], [-4.65, -4.97, 20.49], [-4.65, -6.88, 20.49], [-6.22, -7.48, 21.34], [-6.22, -9.36, 21.37], [-3.05, -4.97, 23.17], [-3.03, -6.85, 23.14], [-4.65, -7.44, 23.8], [-4.65, -9.22, 23.93], [-3.1, -0.13, 7.29], [-3.1, -1.88, 7.09], [-4.65, -2.47, 7.86], [-4.65, -4.37, 7.92], [-4.65, -0.02, 9.77], [-4.65, -1.91, 9.73], [-6.2, -2.48, 10.62], [-6.2, -4.39, 10.62], [-3.1, -0.01, 12.41], [-3.1, -1.91, 12.41], [-4.65, -2.49, 13.31], [-4.65, -4.39, 13.31], [-4.65, -0.01, 15.1], [-4.65, -1.91, 15.1], [-6.2, -2.49, 16.0], [-6.2, -4.39, 16.0], [-3.1, -0.01, 17.79], [-3.1, -1.91, 17.79], [-4.65, -2.49, 18.68], [-4.65, -4.39, 18.68], [-7.75, -14.91, 20.5], [-4.65, -1.91, 20.48], [-6.22, -2.49, 21.36], [-6.22, -4.38, 21.36], [-6.16, -14.91, 23.23], [-3.07, -1.9, 23.16], [-4.65, -2.53, 23.94], [-4.65, -4.39, 23.88], [-6.21, -5.11, 7.29], [-6.2, -6.86, 7.09], [-1.55, -7.44, 7.86], [-7.76, -9.34, 7.92], [-1.55, -4.99, 9.77], [-1.55, -6.88, 9.73], [-3.1, -7.45, 10.62], [-3.1, -9.36, 10.62], [-6.2, -4.98, 12.41], [-6.2, -6.88, 12.41], [-7.75, -7.47, 13.31], [-7.75, -9.36, 13.31], [-1.55, -4.98, 15.1], [-1.55, -6.88, 15.1], [-3.1, -7.47, 16.0], [-3.1, -9.36, 16.0], [-6.2, -4.98, 17.79], [-6.2, -6.88, 17.79], [-7.75, -7.47, 18.68], [-7.75, -9.36, 18.68], [-1.55, -4.97, 20.46], [-1.55, -6.87, 20.46], [-3.08, -7.48, 21.34], [-3.09, -9.36, 21.37], [-6.26, -4.97, 23.17], [-6.27, -6.85, 23.14], [-7.75, -7.58, 24.06], [-7.75, -9.44, 24.13], [-6.21, -0.13, 7.29], [-6.2, -1.88, 7.09], [-1.55, -2.47, 7.86], [-1.55, -4.37, 7.92], [-1.55, -0.02, 9.77], [-1.55, -1.91, 9.73], [-3.1, -2.48, 10.62], [-3.1, -4.39, 10.62], [-6.2, -0.01, 12.41], [-6.2, -1.91, 12.41], [-1.55, -2.49, 13.31], [-1.55, -4.39, 13.31], [-1.55, -0.01, 15.1], [-1.55, -1.91, 15.1], [-3.1, -2.49, 16.0], [-3.1, -4.39, 16.0], [-6.2, -0.01, 17.79], [-6.2, -1.91, 17.79], [-1.55, -2.49, 18.68], [-1.55, -4.39, 18.68], [-4.65, -14.92, 20.48], [-1.55, -1.9, 20.46], [-3.09, -2.49, 21.36], [-3.08, -4.38, 21.36], [-3.14, -14.91, 23.23], [-6.24, -1.9, 23.16], [-1.55, -2.52, 24.04], [-1.55, -4.38, 24.14], [-3.1, -10.08, 7.29], [-3.1, -11.83, 7.09], [-4.65, -12.41, 7.86], [-4.65, -14.31, 7.92], [-4.65, -9.97, 9.77], [-4.65, -11.85, 9.73], [-6.2, -12.43, 10.62], [-6.2, -14.33, 10.62], [-3.1, -9.95, 12.41], [-3.1, -11.85, 12.41], [-4.65, -12.44, 13.31], [-4.65, -14.34, 13.31], [-4.65, -9.95, 15.1], [-4.65, -11.85, 15.1], [-6.2, -12.44, 16.0], [-6.2, -14.34, 16.0], [-3.1, -9.95, 17.79], [-3.1, -11.85, 17.79], [-4.65, -12.44, 18.68], [-4.65, -14.34, 18.68], [-4.65, -9.94, 20.49], [-4.65, -11.84, 20.48], [-6.2, -12.45, 21.35], [-6.18, -14.33, 21.38], [-3.09, -9.92, 23.21], [-3.07, -11.82, 23.16], [-4.65, -12.37, 23.92], [-4.65, -14.19, 24.16], [-6.21, -10.08, 7.29], [-6.2, -11.83, 7.09], [-7.75, -12.41, 7.86], [-7.76, -14.31, 7.92], [-7.76, -9.97, 9.77], [-7.76, -11.85, 9.73], [-3.1, -12.43, 10.62], [-3.1, -14.33, 10.62], [-6.2, -9.95, 12.41], [-6.2, -11.85, 12.41], [-7.75, -12.44, 13.31], [-7.75, -14.34, 13.31], [-7.75, -9.95, 15.1], [-7.75, -11.85, 15.1], [-3.1, -12.44, 16.0], [-3.1, -14.34, 16.0], [-6.2, -9.95, 17.79], [-6.2, -11.85, 17.79], [-7.75, -12.44, 18.68], [-7.75, -14.34, 18.68], [-7.75, -9.96, 20.47], [-7.75, -11.86, 20.47], [-3.1, -12.45, 21.35], [-3.12, -14.33, 21.38], [-6.21, -9.92, 23.21], [-6.23, -11.82, 23.16], [-7.75, -12.61, 23.96], [-7.75, -14.43, 23.94], [-7.75, -13.54, 35.85], [-4.65, -13.53, 36.13], [-4.65, -13.54, 32.94], [-7.75, -13.53, 32.85], [-7.75, -13.49, 29.8], [-4.65, -13.58, 29.81], [-4.65, -13.69, 26.62], [-7.75, -13.31, 26.72], [-1.55, -1.6, 35.85], [-4.65, -1.6, 36.13], [-4.65, -1.6, 32.94], [-1.55, -1.6, 32.85], [-1.55, -1.64, 29.78], [-4.65, -1.6, 29.82], [-4.65, -1.42, 26.83], [-1.55, -1.68, 26.67], [-7.75, -7.57, 35.85], [-4.65, -7.57, 36.13], [-4.65, -7.57, 32.94], [-7.75, -7.57, 32.85], [-7.75, -7.56, 29.81], [-4.65, -7.57, 29.82], [-4.65, -7.75, 26.86], [-1.55, -7.46, 26.77], [-4.65, -4.59, 35.85], [-1.55, -4.59, 36.13], [-1.55, -4.59, 32.94], [-4.65, -4.59, 32.85], [-4.65, -4.58, 29.84], [-1.55, -4.59, 29.78], [-1.55, -4.58, 26.48], [-4.65, -4.6, 26.1], [-4.65, -10.55, 35.85], [-7.75, -10.55, 36.13], [-7.75, -10.55, 32.94], [-4.65, -10.55, 32.85], [-4.65, -10.61, 29.75], [-7.75, -10.52, 29.76], [-7.75, -10.36, 26.43], [-4.65, -10.74, 26.58]], "largest_force_eV_per_A": 0.055}, "notes_on_the_results": {"warnings": ["YSb has few states at its Fermi level, which its faces, strain or doping can therefore move, and it's calculated without spin–orbit coupling."]}, "run_times": ["structure search with the learned potential PET-MAD and D3 (208 atoms): 441 s on 16 vCPUs (AMD EPYC).", "r²SCAN+rVV10 potentials and edges of a bulk crystal in our DFT code (4 atoms): 4 s on 16 vCPUs (AMD EPYC).", "HSE06 band edges of a bulk crystal in our DFT code (4 atoms): 8 s on 16 vCPUs (Intel Xeon).", "r²SCAN+rVV10 relaxation of a slab in our DFT code, 3 runs (40 to 208 atoms): 46 to 764 s each on 16 vCPUs (AMD EPYC).", "r²SCAN+rVV10 single point of a slab in our DFT code (208 atoms): 610 s on 60 vCPUs (Intel Xeon).", "r²SCAN+rVV10 single point of a slab in our DFT code, 2 runs (40 to 168 atoms): 63 to 180 s each on 16 vCPUs (AMD EPYC)."]}